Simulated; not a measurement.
{"formula": "La2Rh3IrSi4", "space_group": "P-4m2", "property": "plasma frequency and Fermi velocity", "method": {"name": "r²SCAN", "program": "The DFT code and BoltzTraP2 26.3.1", "known_error": "In our tests on 28 metals, its plasma frequencies missed the measured ones by 13% in the median and were mostly too high, most of all in the magnets Fe and FeSn, at 1.7 and 2.6 times the measured."}, "notes": ["BoltzTraP2 interpolated the bands from 720 irreducible k-points. The sums over the Fermi surface are at 300 K, without spin–orbit coupling. The plasma frequency is Drude's, unscreened. All electrons are taken to have one mean free path λ, which isn't calculated. Correlations that make electrons heavier are left out."], "values": {"plasma_frequency_eV": 4.0, "rms_fermi_velocity_1e5_m_per_s": 4.97, "resistivity_times_mean_free_path_1e-16_ohm_m2": 17.3, "lowest_plasma_frequency_eV": 3.34, "highest_plasma_frequency_eV": 5.07, "resistivity_times_mean_free_path_along_best_axis_1e-16_ohm_m2": 11.8, "resistivity_times_mean_free_path_along_worst_axis_1e-16_ohm_m2": 22.7}, "structure": {"cell": {"a": 4.122, "c": 10.381}, "sites": [["La", "2g", 0, 0.5, 0.2502], ["Rh", "1a", 0, 0, 0], ["Rh", "1b", 0.5, 0.5, 0], ["Rh", "1c", 0.5, 0.5, 0.5], ["Ir", "1d", 0, 0, 0.5], ["Si", "2g", 0, 0.5, 0.62], ["Si", "2g", 0, 0.5, 0.8807]], "relaxed_in": "r²SCAN", "starting_structure": "a guess, made by putting other elements into another crystal's structure, and relaxing or resizing it with learned potentials"}, "ground_state": {"method": "r²SCAN", "program": "dft", "energy_above_hull_meV_per_atom": 0, "magnetic_order": "none"}, "notes_on_the_results": {"notes": ["The plasma frequency is 3.34 eV in the ab plane and 5.07 along c, with a root mean square of 4.00. On their own k-mesh, these sums have 0.44 states per eV and atom at the Fermi level.", "The resistivity times λ is 22.7 × 10⁻¹⁶ Ω m² in the ab plane and 11.8 along c, with a harmonic mean of 17.3."]}, "run_times": {"this_property": ["r²SCAN single point with band energies (10 atoms, 256 k-points, bands at 50 k-points): 21 s on 4 vCPUs (AMD EPYC).", "r²SCAN single point with band energies, 6 runs (10 atoms, 256 k-points): from 13 s (bands at 126 k-points) to 32 s (bands at 720 k-points) on 16 vCPUs (AMD EPYC), summing to 2.3 min.", "BoltzTraP2, band interpolation and Boltzmann transport, 4 runs (10 atoms): from 5 s (6 bands, 50 irreducible k-points) to 11 s (7 bands, 288 irreducible k-points) on 4 vCPUs (Intel Xeon), summing to 32 s.", "Together these used 41 vCPU-minutes."]}}